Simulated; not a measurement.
{"material": "I-4 ZnAl₂Te₄(100) on F-43m TiPtSn(100)", "family": "junctions of semiconductors and insulators", "design": {"substrate": "TiPtSn", "film": "ZnAl2Te4", "fit": 1}, "method": "One abrupt interface between two stoichiometric slabs in vacuum, at 0 K, with the film strained to the substrate. Indices are on the axes of each space group's standard setting. Each crystal was relaxed beforehand in r²SCAN+rVV10 in VASP. The learned potential PET-MAD ranked its faces and endings, and with D3 chose the arrangement, and but for magnetic metals and some other magnets set the film's thinning and inner displacements and each slab's far face, which DFT holds as they are. r²SCAN+rVV10 in our DFT code (PAW, 480 eV, dipole correction) relaxed up to 6 Å on each side of the interface, and the same atoms of each slab alone, for up to three pairs of endings. The values are those of the pair with the highest work of separation less the cost of its two cuts, which is the potential's less what the bare slabs gain in DFT. Band edges are those of the unstrained bulk crystals in HSE06, plus any spin–orbit shift from r²SCAN in VASP, lined up by the atoms' potentials in each slab's middle, and followed to the interface along any field there.", "check_against_measurements": {"summary": "The valence offsets were compared with published measurements on 103 pairs, whatever face was measured, and the conduction offsets on 40, many of them derived from measured gaps. They were 0.91 and 0.93 eV off (root mean square). Half of the valence offsets were within 0.38 eV, but 19 missed by over 1 eV, and the worst by 3.9 eV. Sorted afterwards, those with a face that is said to be made neutral by a partly filled plane, or with a warning of a field, did no better than predicting no change, and those with a gap of over 6 eV were about 1.2 eV off. The work and the dipole are unchecked. About a fifth of the library was added after this comparison: most of its magnets, ordered alloys and semimetals, every crystal of over 24 atoms, and those with Pr, Nd or a noble gas.", "properties": {"valence offset": {"bar": "missed, with a mean error in a change of 0.92 eV, against a bar of 0.35 and 1.76 for predicting no change", "least_change_taken_as_resolved": "0.95 eV"}, "conduction offset": {"bar": "missed, with a mean error in a change of 0.70 eV, against a bar of 0.35 and 1.42 for predicting no change", "least_change_taken_as_resolved": "0.95 eV"}}}, "known_limit": "Our DFT code often warns that a k-mesh, which is shifted off Γ, lacks the crystal's symmetry. For 107 bulk crystals with that warning, the HSE06 gaps were within 0.1 eV of VASP's. Its effect on the slabs is untested.", "warnings": ["Nothing tests how far the two crystals would react in time, or whether this interface could be grown. Other faces, endings or oxygen contents can give very different values."], "caution": "Some of these results are doubtful; see the notes after them.", "substrate": {"formula": "TiPtSn", "space_group": "F-43m", "lattice_lengths_A": [6.178, 6.178, 6.178], "face": "(100)", "cells_in_the_ending": 2, "outer_planes_before_relaxing": "Pt, Ti₂Sn₂ at 1.5 Å", "on_the_relaxed_bare_face": "each element's outermost atom lies at a depth of 0.0 Å for Pt, 1.0 Å for Sn and 1.3 Å for Ti", "hse06_gap_eV": 1.21, "r2scan_rvv10_gap_without_spin_orbit_coupling_eV": 0.99, "spin_orbit_coupling_included": true, "bare_ionisation_energy_eV": 4.84, "bare_electron_affinity_eV": 3.64}, "film": {"formula": "ZnAl2Te4", "space_group": "I-4", "lattice_lengths_A": [6.006, 6.006, 11.836], "face": "(100)", "cells_in_the_ending": 1, "outer_planes_before_relaxing": "Te₂, ZnAl₂ at 1.6 Å (the cut goes through a plane of Te₄, and leaves it partly filled, with Te₂)", "on_the_relaxed_bare_face": "each element's outermost atom lies at a depth of 0.0 Å for Te, 1.5 Å for Al and 2.0 Å for Zn", "note": "The lattice lengths are the unstrained crystal's, and the bare levels the strained film's.", "hse06_gap_eV": 2.2, "r2scan_rvv10_gap_without_spin_orbit_coupling_eV": 2.06, "spin_orbit_coupling_included": true, "bare_ionisation_energy_eV": 6.13, "bare_electron_affinity_eV": 3.93}, "fit": "1 cell of ZnAl₂Te₄(100) on 4 of TiPtSn(100), with [010] along [001], in 76.3 Å² and 138 atoms; the film is strained by +4.4% and +2.9% in the plane and −3.6% along its normal", "values": {"valence_offset_eV": -0.55, "conduction_offset_eV": 0.44, "work_of_separation_J_per_m2": 1.09, "shortest_distance_across_A": 2.5, "interface_dipole_eV": 0.74, "alignment": "straddling (type I), with the lower conduction edge in TiPtSn and the higher valence edge in TiPtSn"}, "standard_errors": {}, "definitions": {"valence_offset_eV": "The film's valence edge less the substrate's.", "conduction_offset_eV": "The film's conduction edge less the substrate's.", "work_of_separation_J_per_m2": "The energy to part the interface into two relaxed slabs, with the film still strained.", "shortest_distance_across_A": "The shortest distance between an atom of the substrate and one of the film.", "interface_dipole_eV": "How far joining raises the film's levels against the substrate's, from where a common vacuum level puts them."}, "search": ["the learned potential PET-MAD, with D3's dispersion, relaxed 32 placings, and has a work of separation of 1.06 J/m² for this one", "TiPtSn(100) is made neutral by a partly filled outer plane, and ends, before relaxing and in 2 cells of its face, in Pt, Ti₂Sn₂ at 1.5 Å", "ZnAl₂Te₄ ends, before relaxing and in one cell of its face, in Te₂, ZnAl₂ at 1.6 Å (the cut goes through a plane of Te₄, and leaves it partly filled, with Te₂)"], "other_endings": [], "bonding": "shortest distance across 2.50 Å (Al–Pt, the film's atom first); contacts within 1.17 times their covalent radii and 0.7 Å of both atoms' shortest: Al–Pt 1.3 per nm² at 2.50 Å, Te–Ti 2.6 per nm² at 2.72–2.79 Å, Te–Pt 2.6 per nm² at 2.82–2.87 Å", "structure": {"cell_A": [[4.369, 4.369, 0.0], [-8.738, 8.738, 0.0], [0.0, 0.0, 56.0]], "symbols": "Pt Ti Sn Ti Sn Pt Pt Ti Sn Ti Sn Pt Pt Ti Sn Ti Sn Pt Pt Ti Sn Ti Sn Pt Pt Ti Sn Ti Sn Pt Pt Ti Sn Ti Sn Pt Pt Ti Sn Ti Sn Pt Pt Ti Sn Ti Sn Pt Pt Ti Sn Ti Sn Pt Pt Ti Sn Ti Sn Pt Pt Ti Sn Ti Sn Pt Pt Ti Sn Ti Sn Pt Pt Ti Sn Ti Sn Pt Pt Ti Sn Ti Sn Pt Pt Ti Sn Ti Sn Pt Pt Ti Sn Ti Sn Pt Te Te Zn Al Al Te Te Te Te Zn Al Al Te Te Te Te Zn Al Al Te Te Te Te Zn Al Al Te Te Te Te Zn Al Al Te Te Te Te Zn Al Al Te Te", "substrate_atoms": 96, "positions_from_the_learned_potential_A": [[-0.01, 6.55, 6.71], [-6.46, 10.92, 8.0], [-0.01, 4.06, 7.67], [2.08, 6.55, 8.01], [-0.0, 0.3, 7.67], [-2.19, 4.37, 9.4], [2.18, 4.37, 9.4], [-4.37, 4.37, 10.91], [2.19, 6.55, 10.97], [-0.0, 4.37, 10.91], [-6.55, 10.92, 10.97], [0.0, 6.55, 12.48], [0.0, 2.18, 12.48], [2.18, 2.18, 14.03], [0.0, 4.37, 14.03], [2.18, 6.55, 14.03], [0.0, 0.0, 14.03], [-2.18, 4.37, 15.57], [2.18, 4.37, 15.57], [-4.37, 4.37, 17.12], [2.18, 6.55, 17.12], [0.0, 4.37, 17.12], [2.18, 2.18, 17.12], [0.0, 6.55, 18.66], [0.0, 2.18, 18.66], [-2.18, 6.55, 20.21], [0.0, 4.37, 20.21], [-2.18, 2.18, 20.21], [0.0, 0.0, 20.21], [-2.18, 4.37, 21.75], [2.18, 4.37, 21.75], [-4.37, 4.37, 23.3], [2.18, 6.55, 23.3], [0.0, 4.37, 23.3], [2.18, 2.18, 23.3], [0.0, 6.55, 24.84], [0.0, 2.18, 24.84], [-2.19, 6.57, 26.38], [-0.01, 4.37, 26.35], [2.18, 6.54, 26.39], [-8.73, 8.73, 26.36], [-2.2, 4.35, 27.92], [2.17, 4.33, 27.91], [-4.37, 13.07, 29.36], [1.86, 6.5, 29.53], [-0.03, 4.25, 29.36], [-6.39, 10.9, 29.65], [-0.1, 2.12, 30.66], [-4.37, 10.92, 6.71], [-2.09, 6.55, 8.0], [-4.38, 8.43, 7.67], [-2.29, 10.92, 8.01], [-4.37, 4.67, 7.67], [-6.56, 8.74, 9.4], [-2.19, 8.73, 9.4], [-0.0, 0.0, 10.91], [-2.18, 10.92, 10.97], [-4.37, 8.74, 10.91], [-2.18, 6.55, 10.97], [-4.37, 10.92, 12.48], [-4.37, 6.55, 12.48], [-2.18, 6.55, 14.03], [-4.37, 8.74, 14.03], [-2.18, 10.92, 14.03], [-4.37, 4.37, 14.03], [-6.55, 8.74, 15.57], [-2.18, 8.74, 15.57], [-8.74, 8.74, 17.12], [-2.18, 10.92, 17.12], [-4.37, 8.74, 17.12], [-2.18, 6.55, 17.12], [-4.37, 10.92, 18.66], [-4.37, 6.55, 18.66], [2.18, 2.18, 20.21], [-4.37, 8.74, 20.21], [-6.55, 6.55, 20.21], [-4.37, 4.37, 20.21], [-6.55, 8.74, 21.75], [-2.18, 8.74, 21.75], [-8.74, 8.74, 23.3], [-2.18, 10.92, 23.3], [-4.37, 8.74, 23.3], [-2.18, 6.55, 23.3], [-4.37, 10.92, 24.84], [-4.37, 6.55, 24.84], [-6.55, 10.91, 26.4], [-4.35, 8.74, 26.39], [-6.55, 6.58, 26.42], [-4.37, 4.37, 26.36], [-6.54, 8.76, 27.93], [-2.17, 8.8, 27.93], [-4.36, 4.52, 29.39], [-6.62, 6.63, 29.65], [-4.31, 8.86, 29.5], [-1.97, 6.59, 29.48], [-4.21, 6.81, 30.86], [-4.8, 8.36, 49.29], [-4.82, 12.62, 49.18], [-4.92, 6.81, 47.31], [-0.35, 1.09, 47.23], [-4.79, 10.41, 47.8], [1.68, 6.17, 46.33], [-2.55, 6.12, 46.3], [-6.89, 10.44, 46.06], [-2.73, 10.53, 46.06], [1.71, 3.99, 44.73], [-2.59, 8.27, 44.74], [-2.63, 3.96, 44.74], [-4.88, 8.33, 43.38], [-4.71, 12.67, 43.36], [-0.44, 8.21, 43.22], [-0.45, 4.0, 43.21], [-4.81, 6.13, 41.85], [-0.42, 1.74, 41.85], [-4.81, 10.49, 41.84], [1.68, 6.14, 40.49], [-2.53, 6.11, 40.47], [-6.99, 10.4, 40.32], [-2.64, 10.56, 40.31], [1.74, 3.95, 38.95], [-2.61, 8.29, 38.95], [-2.62, 3.93, 38.94], [-4.88, 8.33, 37.59], [-4.71, 12.67, 37.57], [-0.44, 8.21, 37.43], [-0.45, 4.0, 37.42], [-5.03, 6.11, 35.97], [-0.26, 1.73, 36.14], [-4.74, 10.46, 36.03], [1.82, 6.28, 34.93], [-2.62, 6.33, 34.88], [-6.93, 10.33, 34.47], [-2.8, 10.43, 34.28], [1.46, 4.03, 33.77], [-3.04, 7.99, 32.74], [-2.58, 4.13, 33.51], [-0.36, 8.61, 32.06], [-0.41, 4.51, 32.08]], "relaxed_positions_A": [[-0.01, 6.55, 6.71], [-6.46, 10.92, 8.0], [-0.01, 4.06, 7.67], [2.08, 6.55, 8.01], [-0.0, 0.3, 7.67], [-2.19, 4.37, 9.4], [2.18, 4.37, 9.4], [-4.37, 4.37, 10.91], [2.19, 6.55, 10.97], [-0.0, 4.37, 10.91], [-6.55, 10.92, 10.97], [0.0, 6.55, 12.48], [0.0, 2.18, 12.48], [2.18, 2.18, 14.03], [0.0, 4.37, 14.03], [2.18, 6.55, 14.03], [0.0, 0.0, 14.03], [-2.18, 4.37, 15.57], [2.18, 4.37, 15.57], [-4.37, 4.37, 17.12], [2.18, 6.55, 17.12], [0.0, 4.37, 17.12], [2.18, 2.18, 17.12], [0.0, 6.55, 18.66], [0.0, 2.18, 18.66], [-2.18, 6.55, 20.21], [0.0, 4.37, 20.21], [-2.18, 2.18, 20.21], [0.0, 0.0, 20.21], [-2.18, 4.37, 21.75], [2.18, 4.37, 21.75], [-4.37, 4.37, 23.3], [2.18, 6.55, 23.3], [0.0, 4.37, 23.3], [2.18, 2.18, 23.3], [0.0, 6.55, 24.84], [0.0, 2.18, 24.84], [-2.19, 6.57, 26.39], [-0.01, 4.37, 26.35], [2.19, 6.53, 26.39], [-8.73, 8.73, 26.37], [-2.19, 4.35, 27.9], [2.17, 4.32, 27.89], [-4.39, 13.07, 29.38], [1.85, 6.49, 29.52], [-0.02, 4.19, 29.35], [-6.41, 10.9, 29.65], [-0.14, 2.1, 30.71], [-4.37, 10.92, 6.71], [-2.09, 6.55, 8.0], [-4.38, 8.43, 7.67], [-2.29, 10.92, 8.01], [-4.37, 4.67, 7.67], [-6.56, 8.74, 9.4], [-2.19, 8.73, 9.4], [0.0, 0.0, 10.91], [-2.18, 10.92, 10.97], [-4.37, 8.74, 10.91], [-2.18, 6.55, 10.97], [-4.37, 10.92, 12.48], [-4.37, 6.55, 12.48], [-2.18, 6.55, 14.03], [-4.37, 8.74, 14.03], [-2.18, 10.92, 14.03], [-4.37, 4.37, 14.03], [-6.55, 8.74, 15.57], [-2.18, 8.74, 15.57], [-8.74, 8.74, 17.12], [-2.18, 10.92, 17.12], [-4.37, 8.74, 17.12], [-2.18, 6.55, 17.12], [-4.37, 10.92, 18.66], [-4.37, 6.55, 18.66], [2.18, 2.18, 20.21], [-4.37, 8.74, 20.21], [-6.55, 6.55, 20.21], [-4.37, 4.37, 20.21], [-6.55, 8.74, 21.75], [-2.18, 8.74, 21.75], [-8.74, 8.74, 23.3], [-2.18, 10.92, 23.3], [-4.37, 8.74, 23.3], [-2.18, 6.55, 23.3], [-4.37, 10.92, 24.84], [-4.37, 6.55, 24.84], [-6.55, 10.91, 26.4], [-4.36, 8.74, 26.39], [-6.55, 6.57, 26.41], [-4.37, 4.37, 26.36], [-6.55, 8.76, 27.92], [-2.16, 8.79, 27.92], [-4.36, 4.55, 29.38], [-6.65, 6.62, 29.63], [-4.33, 8.83, 29.47], [-1.96, 6.58, 29.47], [-4.24, 6.8, 30.84], [-4.78, 8.39, 49.31], [-4.8, 12.65, 49.21], [-4.9, 6.84, 47.33], [-0.33, 1.12, 47.25], [-4.77, 10.44, 47.82], [1.7, 6.2, 46.36], [-2.53, 6.15, 46.33], [-6.87, 10.47, 46.08], [-2.71, 10.56, 46.08], [1.73, 4.02, 44.75], [-2.57, 8.3, 44.76], [-2.61, 3.99, 44.76], [-4.86, 8.36, 43.41], [-4.69, 12.7, 43.39], [-0.42, 8.24, 43.24], [-0.43, 4.03, 43.23], [-4.79, 6.16, 41.87], [-0.4, 1.77, 41.87], [-4.79, 10.52, 41.86], [1.7, 6.17, 40.51], [-2.51, 6.14, 40.49], [-6.97, 10.43, 40.35], [-2.62, 10.59, 40.33], [1.76, 3.98, 38.97], [-2.59, 8.32, 38.97], [-2.6, 3.96, 38.97], [-4.86, 8.36, 37.62], [-4.69, 12.7, 37.59], [-0.42, 8.24, 37.45], [-0.43, 4.03, 37.44], [-5.0, 6.15, 35.97], [-0.26, 1.76, 36.16], [-4.7, 10.5, 36.06], [1.85, 6.3, 34.9], [-2.61, 6.35, 34.86], [-6.91, 10.34, 34.5], [-2.77, 10.47, 34.32], [1.46, 4.03, 33.79], [-3.12, 7.99, 32.73], [-2.58, 4.16, 33.47], [-0.38, 8.63, 32.06], [-0.39, 4.55, 32.09]], "largest_force_eV_per_A": 0.024}, "notes_on_the_results": {"warnings": ["The slab of TiPtSn carries a field, by which its levels are put 0.20 eV higher at the interface than in its middle. The values are less sure for that.", "Alone, the slab of TiPtSn has states deep in its gap, as a face that isn't fully reconstructed does. Its bare levels, the dipole and the work may therefore be far from a real surface's, and so may the line-up where the crystals hardly bond.", "ZnAl₂Te₄'s bare levels, and so the dipole, are those of its partly filled plane, and may be far from a real surface's. So may the line-up, where the crystals hardly bond.", "The joined cell has next to no gap in r²SCAN, so the offsets depend on how the states there are filled."]}, "run_times": ["structure search with the learned potential PET-MAD and D3 (138 atoms): 327 s on 16 vCPUs (AMD EPYC).", "r²SCAN+rVV10 potentials and edges of a bulk crystal in our DFT code, 2 runs (3 to 7 atoms): 5 to 11 s each on 16 vCPUs (AMD EPYC, Intel Xeon).", "HSE06 band edges of a bulk crystal in our DFT code, 2 runs (3 to 7 atoms): 8 to 9 s each on 16 vCPUs (AMD EPYC).", "r²SCAN+rVV10 relaxation of a slab in our DFT code, 3 runs (42 to 138 atoms): 83 to 876 s each on 16 vCPUs (AMD EPYC, Intel Xeon).", "r²SCAN+rVV10 single point of a slab in our DFT code, 3 runs (42 to 138 atoms): 43 to 272 s each on 16 vCPUs (AMD EPYC, Intel Xeon)."]}